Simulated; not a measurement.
{"reaction": "HfI4 + GeH4 → HfHI3 + GeH3I", "what": "Exchange of ligands in the gas: I on Hf changes places with H on the Ge of GeH4.", "about": "One reaction of two uncharged molecules in the gas. The first is a precursor for atomic layer or chemical vapour deposition, a fragment of one or the product of its earlier exchanges, and the other a co-reactant, etchant, by-product or radical that it may meet. Such reactions run where doses overlap, and are only analogues of those on a surface. The reaction was listed by rule, so the same pair may react faster in another way, and its molecules may never have been made. Each is taken as a monomer, though some, such as BH3 and many of Al's, dimerise. Formulas show which atoms are joined, and no multiple bonds.", "method": {"program": "PySCF 2.15.1, in Gaussian basis sets with density fitting. Elements beyond Kr have scalar-relativistic core potentials, and lighter ones no relativity.", "search": "The learned potential OrbMol-v2 searched each molecule's shapes, conformers and spins. It sought the path from random guesses with the bonds half made, and by drawing the free molecules together, and followed each saddle down on both sides. Isomers of one complex are taken to interconvert freely.", "structures": "The lowest few forms of each molecule and the lowest path's saddles were relaxed in ωB97X-D3(BJ), in def2-TZVP with def2-SVP on C and H. So were that path's intermediates, and the reactants' complex and the deepest one where the potential binds them by over 34 kJ/mol, in one whole spin. That functional also gave the harmonic vibrations (by finite differences), the dipoles, the Mayer bond orders and the Hirshfeld charges, whose free atoms are spherical, spin-restricted Hartree–Fock ones.", "energies": "Single points on those structures in def2-TZVPD, with no counterpoise correction. ωB97M-V is the main method, and each molecule has the spin that is lowest in it. Open shells are unrestricted, and so is a singlet saddle, pair's complex or molecule with a partly filled d shell, where ωB97X-D3(BJ) finds that lower. Those states were tested for stability only in that functional, from which the others start. The d⁰ molecules of Cr, Ru and Os were tested too, unless a doubt says otherwise, but are taken as open shells only where all four functionals prefer that by 8 kJ/mol or more, since exact exchange favours it. Other singlet molecules are restricted and untested. r²SCAN has no exact exchange, and usually puts barriers too low. Spin–orbit coupling is left out, but for the levels of free O, OH and halogen atoms, which are from separate first-order PBE0 runs in our DFT code.", "CCSD(T)": "On restricted Hartree–Fock orbitals with a frozen core, in def2-TZVPP, plus MP2's change on going to def2-QZVPP. It isn't extrapolated to a complete basis. Transition metals' outer s and p shells, and the d shells of Ga to Br and In to I, are correlated in these valence bases with no counterpoise correction, which overbinds their saddles and complexes (by up to 26 kJ/mol, or 39%, in a few tests in MP2).", "thermal_terms": "Ideal gases at 1 bar, of rigid rotors with unscaled harmonic vibrations, each in one conformer. The entropy of modes under about 100 cm⁻¹ is damped by Grimme's formula. All the methods share these terms.", "rates": "Transition-state theory from the free reactants over each saddle, with Eckart's tunnelling. That is in series with their meeting, as hard spheres 5 Å across, and with the products' parting, by detailed balance with such a meeting (or for a single product, with its falling apart at kT/h). They're forward rates, in the limit of high pressure, with any complex in a steady state. An error of 10 kJ/mol changes one eightfold at 300 °C. The shared entropies' error can be tenfold too, and isn't in the spread."}, "known_errors": ["Against measurements on small molecules, ωB97M-V missed three of our five marks. Its reaction enthalpies are off by 7 kJ/mol on average (8%) in 27 cases with no transition metal, which passed, and by 20 (24%) in 14 with one, which missed. Its 16 rates of abstraction are off threefold on average, which passed. Its 12 other rates are off twentyfold, and their changes between like cases by 106%, which missed. The worst are its only two of transition metals: Ti(NMe2)4 with NH3 is ten million times too slow, for no known reason, and Fe(CO)4 with H2, which changes spin, 20,000 times too fast. Its 20 activation energies are off by 7 kJ/mol (42%), which missed. In that order CCSD(T), which lacks that Ti case, is off by 6%, 16%, elevenfold, eightfold and 21%. Four more cases have no calculated rate. Nearly all the rates are of silanes and germanes, and none is of Mo, W, Ru, Rh or Ir, nor of an exchange between centres, a silylation, an addition to an oxo or a transfer of O.", "In 47 random cases with a rate, most of them small, a separate search from other random starts gave one over ten times higher in 1 (2%), by 300,000 times, and over ten times lower in 2.", "DFT refines only the potential's lowest saddle for a stage, unless that fails. "], "molecules": {"HfI4": {"spin": "singlet", "reacting_bonds": ["Hf–I 2.64 Å, order 1.26"], "charges_e": ["Hf +0.39"], "dipole_D": 0.0, "symmetry_number": 12}, "GeH4": {"spin": "singlet", "reacting_bonds": ["Ge–H 1.53 Å, order 0.96"], "charges_e": ["Ge +0.24"], "dipole_D": 0.0, "symmetry_number": 12}, "HfHI3": {"spin": "singlet", "reacting_bonds": ["Hf–H 1.82 Å, order 0.99"], "charges_e": ["Hf +0.46"], "dipole_D": 0.49, "symmetry_number": 3}, "GeH3I": {"spin": "singlet", "reacting_bonds": ["Ge–I 2.49 Å, order 1.04"], "charges_e": ["Ge +0.27"], "dipole_D": 1.6, "symmetry_number": 3}}, "reaction_enthalpy_at_298_K_kJ_mol": {"ωB97M-V": 108.9, "PW6B95-D3(BJ)": 118.1, "PBE0-D3(BJ)": 115.6, "r²SCAN-D4": 117.9, "CCSD(T)": 122.3, "range": "13.4 kJ/mol, 11% of their mean size", "signs": "agree"}, "of_which_zero_point_kJ_mol": -0.6, "reaction_entropy_at_298_K_J_mol_K": 38.0, "ωB97M-V_reaction_free_energy_at_1_bar_kJ_mol": {"100 °C": 94.1, "200 °C": 89.2, "300 °C": 84.2, "400 °C": 79.0}, "paths": [{"whole_spin": "singlet", "tries": 192, "path": "The lowest found. A lower one may exist.", "stages": [{"saddle_between": "the reactants' complex and the products' complex, by descents in DFT", "imaginary_mode_cm-1": "180i", "enthalpy_over_the_free_reactants_at_298_K_kJ_mol": {"ωB97M-V": 122.2, "PW6B95-D3(BJ)": 106.7, "PBE0-D3(BJ)": 108.0, "r²SCAN-D4": 123.0, "CCSD(T)": 120.7, "range": "16.3 kJ/mol, 14% of their mean size", "signs": "agree"}, "of_which_zero_point_kJ_mol": 6.3, "entropy_at_298_K_J_mol_K": -144.6, "parting": ["Hf–I 2.87 Å, order 0.62", "Ge–H 1.81 Å, order 0.37"], "forming": ["Hf–H 1.92 Å, order 0.50", "Ge–I 2.71 Å, order 0.67"], "other_bonds_between_the_two": ["Hf–Ge 2.87 Å, order 0.36", "Hf–H 2.28 Å, order 0.18"], "charge_on_the_first_reactants_atoms_e": -0.1, "structure_Å": "Hf 0.00 0.00 0.00; I 1.47 -1.90 -1.12; I 0.28 -0.09 2.66; I -2.51 -0.84 -0.38; I 1.97 2.06 -0.34; Ge -0.65 2.75 -0.46; H -0.26 4.04 0.30; H -1.20 1.81 0.68; H -1.59 3.16 -1.60; H -0.51 1.22 -1.39"}], "lowest_complexes_found": [{"what": "the products' complex", "enthalpy_over_the_free_reactants_at_298_K_kJ_mol": {"ωB97M-V": 82.0, "PW6B95-D3(BJ)": 84.4, "PBE0-D3(BJ)": 84.0, "r²SCAN-D4": 97.9, "range": "15.9 kJ/mol, 18% of their mean size", "signs": "agree"}, "entropy_at_298_K_J_mol_K": -117.1, "parting": ["Hf–I 2.98 Å, order 0.44", "Ge–H 2.93 Å, order 0.02"], "forming": ["Hf–H 1.84 Å, order 0.94", "Ge–I 2.53 Å, order 0.91"], "charge_on_the_first_reactants_atoms_e": -0.03}]}], "rates": {"°C": [100, 200, 300, 400], "log10_rate_constant_cm3_per_molecule_and_s": {"ωB97M-V": [-31.1, -27.3, -24.9, -23.1], "PW6B95-D3(BJ)": [-28.9, -25.6, -23.4, -21.9], "PBE0-D3(BJ)": [-29.1, -25.8, -23.6, -22.0], "r²SCAN-D4": [-31.2, -27.4, -24.9, -23.1], "CCSD(T)": [-30.9, -27.2, -24.7, -23.0], "range": [2.3, 1.8, 1.5, 1.2]}, "ωB97M-V_log10_chance_per_collision": [-21.5, -17.8, -15.4, -13.6], "ωB97M-V_limited_at_300_°C_by": "a saddle", "ωB97M-V_tunnelling_factor_at_the_highest_saddle": [1.0, 1.0, 1.0, 1.0]}, "run_times": ["search over shapes, conformers and spins, with the learned potential OrbMol-v2, 4 runs (5 atoms): 10 to 14 s each on 4 vCPUs (AMD EPYC, Intel Xeon).", "ωB97X-D3(BJ) relaxations and vibrations, and single points in four functionals, in PySCF, 2 runs (5 atoms): 145 to 308 s each on 8 vCPUs (AMD EPYC).", "ωB97X-D3(BJ) relaxations and vibrations, and single points in four functionals, in PySCF, 2 runs (5 atoms): 24 to 99 s each on 4 vCPUs (AMD EPYC).", "search for a reaction's path, with the learned potential OrbMol-v2, 2 runs (10 atoms): 143 to 337 s each on 16 vCPUs (AMD EPYC).", "ωB97X-D3(BJ) saddle search and vibrations, and single points in four functionals, in PySCF (10 atoms): 2,416 s on 16 vCPUs (AMD EPYC).", "ωB97X-D3(BJ) relaxation of a complex, its vibrations, and single points in four functionals, in PySCF (10 atoms): 1,096 s on 16 vCPUs (AMD EPYC).", "CCSD(T) in a triple-zeta basis, and MP2 in that and a quadruple-zeta one, in PySCF (10 atoms): 8,437 s on 32 vCPUs (Intel Xeon).", "CCSD(T) in a triple-zeta basis, and MP2 in that and a quadruple-zeta one, in PySCF, 2 runs (5 atoms): 740 to 1,367 s each on 16 vCPUs (AMD EPYC).", "CCSD(T) in a triple-zeta basis, and MP2 in that and a quadruple-zeta one, in PySCF, 2 runs (5 atoms): 44 to 60 s each on 4 vCPUs (AMD EPYC)."]}